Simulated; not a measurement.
{"formula": "SnSbF5", "space_group": "Pbcm", "property": "effective masses", "method": {"name": "r²SCAN+rVV10 without spin–orbit coupling or phonons, as the bare bands' conductivity masses, averaged over each edge's carriers at 300 K", "program": "The DFT code and BoltzTraP2 26.3.1", "known_error": "We have no test on bands as narrow as its holes', whose masses depend strongly on the functional, and whose real carriers often hop as small polarons, while in our tests the electrons' masses of 12 semiconductors were 8% off HSE06's."}, "notes": ["The layers lie in the bc plane.", "A carrier's mass is the harmonic mean over directions.", "The distance to the next band is the least at one k-point, among the states within 0.1 eV of the edge.", "Spin–orbit coupling on its heavy atoms can change the masses markedly.", "The remaining notes are on the crystal's structure and ground state.", "The gap of a halide in r²SCAN+rVV10 is typically 25 to 35% too narrow, by our tests."], "caution": "The crystal's structure or ground state is in some doubt; see the notes after the results.", "structure": {"cell": {"a": 4.642, "b": 8.894, "c": 10.752}, "sites": [["Sn", "4c", 0.0116, 0.25, 0], ["Sb", "4d", 0.4537, 0.5211, 0.25], ["F", "4d", 0.1915, 0.693, 0.25], ["F", "8e", 0.1524, 0.0411, 0.615], ["F", "8e", 0.3649, 0.1672, 0.1094]], "relaxed_in": "r²SCAN+rVV10", "starting_structure": "a guess, made by putting other elements into another crystal's structure, and relaxing or resizing it with learned potentials"}, "values": {"electron_mass_mₑ": 1.4, "electron_masses_by_direction_mₑ": {"along a": 1.3, "along b": 1.4, "along c": 1.5}, "electron_mass_within_layers_mₑ": 1.5, "electron_density_of_states_mass_mₑ": 1.5, "effective_density_of_conduction_states_at_300_K_per_cm3": 4.4e+19, "conduction_bottom_at": "Γ", "distance_to_the_next_conduction_band_eV": 0.31, "hole_mass_mₑ": 3.8, "hole_masses_by_direction_mₑ": {"along c": 3.1, "along b": 3.3, "along a": 5.7}, "hole_mass_within_layers_mₑ": 3.2, "hole_density_of_states_mass_mₑ": 4.5, "effective_density_of_valence_states_at_300_K_per_cm3": 2.4e+20, "valence_top_at": "Γ", "distance_to_the_next_valence_band_eV": 0.0}, "ground_state": {"method": "r²SCAN+rVV10", "program": "dft", "energy_above_hull_meV_per_atom": 0, "magnetic_order": "none"}, "notes_on_the_results": {"notes": ["The remaining notes are on the crystal's structure and ground state.", "Learned potentials relaxed some other structures of this formula and put them higher, and DFT didn't calculate them, so one may still be lower."]}, "run_times": {"this_property": ["r²SCAN+rVV10 single point with band energies, 6 runs (28 atoms, 24 k-points): from 11 s (bands at 32 k-points) to 46 s (bands at 320 k-points) on 16 vCPUs (AMD EPYC), summing to 3.0 min.", "BoltzTraP2, band interpolation and Boltzmann transport (28 atoms, 8 bands, 515 irreducible k-points): 9 s on 4 vCPUs (AMD EPYC).", "Together these used 48 vCPU-minutes."]}}